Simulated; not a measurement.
{"material": "Cm ScAl₃N₄(010) [wurtzite (11-20)] on C2/c Ta₂O₅(100)", "family": "junctions of semiconductors and insulators", "design": {"substrate": "Ta2O5", "film": "ScAl3N4", "fit": 1}, "method": "One abrupt interface between two stoichiometric slabs in vacuum, at 0 K, with the film strained to the substrate. Indices are on the axes of each space group's standard setting. Each crystal was relaxed beforehand in r²SCAN+rVV10 in VASP. The learned potential PET-MAD ranked its faces and endings, and with D3 chose the arrangement, and but for magnetic metals and some other magnets set the film's thinning and inner displacements and each slab's far face, which DFT holds as they are. r²SCAN+rVV10 in our DFT code (PAW, 480 eV, dipole correction) relaxed up to 6 Å on each side of the interface, and the same atoms of each slab alone, for up to three pairs of endings. The values are those of the pair with the highest work of separation less the cost of its two cuts, which is the potential's less what the bare slabs gain in DFT. Band edges are those of the unstrained bulk crystals in HSE06, plus any spin–orbit shift from r²SCAN in VASP, lined up by the atoms' potentials in each slab's middle, and followed to the interface along any field there.", "check_against_measurements": {"summary": "The valence offsets were compared with published measurements on 103 pairs, whatever face was measured, and the conduction offsets on 40, many of them derived from measured gaps. They were 0.91 and 0.93 eV off (root mean square). Half of the valence offsets were within 0.38 eV, but 19 missed by over 1 eV, and the worst by 3.9 eV. Sorted afterwards, those with a face that is said to be made neutral by a partly filled plane, or with a warning of a field, did no better than predicting no change, and those with a gap of over 6 eV were about 1.2 eV off. The work and the dipole are unchecked. About a fifth of the library was added after this comparison: most of its magnets, ordered alloys and semimetals, every crystal of over 24 atoms, and those with Pr, Nd or a noble gas.", "properties": {"valence offset": {"bar": "missed, with a mean error in a change of 0.92 eV, against a bar of 0.35 and 1.76 for predicting no change", "least_change_taken_as_resolved": "0.95 eV"}, "conduction offset": {"bar": "missed, with a mean error in a change of 0.70 eV, against a bar of 0.35 and 1.42 for predicting no change", "least_change_taken_as_resolved": "0.95 eV"}}}, "known_limit": "Our DFT code often warns that a k-mesh, which is shifted off Γ, lacks the crystal's symmetry. For 107 bulk crystals with that warning, the HSE06 gaps were within 0.1 eV of VASP's. Its effect on the slabs is untested.", "warnings": ["This is the B form of Ta₂O₅, which is made under pressure, and not the form of usual films.", "ScAl₃N₄ is a small ordered cell, which stands for a crystal whose mixed atoms are usually disordered. Its gap and band edges may differ from a random one's by a few tenths of an eV.", "Nothing tests how far the two crystals would react in time, or whether this interface could be grown. Other faces, endings or oxygen contents can give very different values."], "substrate": {"formula": "Ta2O5", "space_group": "C2/c", "lattice_lengths_A": [12.798, 4.838, 5.511], "face": "(100)", "cells_in_the_ending": 1, "outer_planes_before_relaxing": "O₂, Ta₂ at 0.8 Å, O₂ at 1.2 Å, O₂ at 2.5 Å", "on_the_relaxed_bare_face": "each element's outermost atom lies at a depth of 0.0 Å for O and 0.8 Å for Ta", "hse06_gap_eV": 4.69, "r2scan_rvv10_gap_without_spin_orbit_coupling_eV": 3.68, "spin_orbit_coupling_included": true, "bare_ionisation_energy_eV": 8.86, "bare_electron_affinity_eV": 4.18}, "film": {"formula": "ScAl3N4", "space_group": "Cm", "lattice_lengths_A": [11.554, 3.202, 5.592], "face": "(010)", "cells_in_the_ending": 1, "outer_planes_before_relaxing": "ScAl₃N₄, ScAl₃N₄ at 1.6 Å", "on_the_relaxed_bare_face": "each element's outermost atom lies at a depth of 0.0 Å for Sc, 0.0 Å for N and 0.4 Å for Al", "note": "The lattice lengths are the unstrained crystal's, and the bare levels the strained film's.", "hse06_gap_eV": 5.04, "r2scan_rvv10_gap_without_spin_orbit_coupling_eV": 4.23, "spin_orbit_coupling_included": false, "bare_ionisation_energy_eV": 6.03, "bare_electron_affinity_eV": 0.99}, "fit": "1 cell of ScAl₃N₄(010) on 2 of Ta₂O₅(100), with [001] along [001], in 53.3 Å² and 180 atoms; the film is strained by −1.5% and −4.3% in the plane and +2.7% along its normal", "values": {"valence_offset_eV": 0.65, "conduction_offset_eV": 1.0, "work_of_separation_J_per_m2": 2.67, "shortest_distance_across_A": 1.84, "interface_dipole_eV": -2.19, "alignment": "staggered (type II), with the lower conduction edge in Ta₂O₅ and the higher valence edge in ScAl₃N₄"}, "standard_errors": {}, "definitions": {"valence_offset_eV": "The film's valence edge less the substrate's.", "conduction_offset_eV": "The film's conduction edge less the substrate's.", "work_of_separation_J_per_m2": "The energy to part the interface into two relaxed slabs, with the film still strained.", "shortest_distance_across_A": "The shortest distance between an atom of the substrate and one of the film.", "interface_dipole_eV": "How far joining raises the film's levels against the substrate's, from where a common vacuum level puts them."}, "search": ["the learned potential PET-MAD, with D3's dispersion, relaxed 32 placings, and has a work of separation of 2.66 J/m² for this one", "Ta₂O₅ ends, before relaxing and in one cell of its face, in O₂, Ta₂ at 0.8 Å, O₂ at 1.2 Å, O₂ at 2.5 Å", "ScAl₃N₄ ends, before relaxing and in one cell of its face, in ScAl₃N₄, ScAl₃N₄ at 1.6 Å", "ScAl₃N₄'s indices are on its ordered cell's axes, and its (010) is the (11-20) face of its parent wurtzite"], "other_endings": [], "bonding": "shortest distance across 1.84 Å (Al–O, the film's atom first); contacts within 1.17 times their covalent radii and 0.7 Å of both atoms' shortest: Al–O 5.6 per nm² at 1.84–1.88 Å, Sc–O 3.8 per nm² at 2.05–2.28 Å, N–Ta 7.5 per nm² at 2.10–2.27 Å", "structure": {"cell_A": [[0.0, 5.511, 0.0], [-9.676, 0.0, 0.0], [0.0, 0.0, 50.4]], "symbols": "O O Ta Ta O O O O O O Ta Ta O O O O Ta Ta O O O O O O Ta Ta O O O O Ta Ta O O O O O O Ta Ta O O O O Ta Ta O O O O O O Ta Ta O O O O Ta Ta O O O O O O Ta Ta O O O O Ta Ta O O O O O O Ta Ta O O Sc Al Al Al N N N N Sc Al Al Al N N N N Sc Al Al Al N N N N Sc Al Al Al N N N N Sc Al Al Al N N N N Sc Al Al Al N N N N Sc Al Al Al N N N N Sc Al Al Al N N N N Sc Al Al Al N N N N Sc Al Al Al N N N N Sc Al Al Al N N N N Sc Al Al Al N N N N", "substrate_atoms": 84, "positions_from_the_learned_potential_A": [[-4.7, 5.14, 6.65], [-0.15, 2.39, 6.65], [-3.76, 3.65, 7.45], [-1.08, 0.89, 7.45], [-2.57, 2.12, 7.46], [-2.28, 4.88, 7.46], [-0.5, 0.99, 9.25], [-4.35, 3.74, 9.25], [-2.14, 2.86, 10.59], [-2.7, 0.11, 10.59], [-1.19, 1.34, 10.98], [-3.64, 4.09, 10.98], [-0.35, 5.05, 11.8], [-4.49, 2.29, 11.8], [-2.07, 1.22, 12.9], [-2.77, 3.98, 12.9], [-1.23, 4.94, 13.72], [-3.61, 2.19, 13.72], [-0.27, 3.41, 14.1], [-4.56, 0.66, 14.1], [-2.88, 2.55, 15.45], [-1.96, 5.3, 15.45], [-4.56, 4.44, 16.79], [-0.27, 1.68, 16.79], [-3.61, 2.91, 17.18], [-1.23, 0.15, 17.18], [-2.77, 1.12, 18.0], [-2.07, 3.88, 18.0], [-4.48, 2.8, 19.1], [-0.35, 0.05, 19.1], [-3.64, 1.0, 19.91], [-1.2, 3.75, 19.91], [-2.73, 4.97, 20.28], [-2.13, 2.22, 20.33], [-0.57, 4.23, 21.62], [-4.29, 1.33, 21.7], [-1.94, 0.65, 23.34], [-2.7, 3.21, 23.34], [-1.09, 4.36, 23.47], [-3.63, 1.61, 23.44], [-0.3, 2.64, 23.86], [-4.16, 5.09, 23.98], [-9.54, 5.14, 6.65], [-4.99, 2.39, 6.65], [-8.6, 3.65, 7.45], [-5.92, 0.89, 7.45], [-7.41, 2.12, 7.46], [-7.12, 4.88, 7.46], [-5.33, 0.99, 9.25], [-9.18, 3.74, 9.25], [-6.98, 2.86, 10.59], [-7.54, 0.11, 10.59], [-6.03, 1.34, 10.98], [-8.48, 4.09, 10.98], [-5.19, 5.05, 11.8], [-9.33, 2.29, 11.8], [-6.91, 1.22, 12.9], [-7.6, 3.98, 12.9], [-6.07, 4.94, 13.72], [-8.44, 2.19, 13.72], [-5.11, 3.41, 14.1], [-9.4, 0.66, 14.1], [-7.72, 2.55, 15.45], [-6.8, 5.3, 15.45], [-9.4, 4.44, 16.79], [-5.11, 1.68, 16.79], [-8.44, 2.91, 17.18], [-6.07, 0.15, 17.18], [-7.6, 1.12, 18.0], [-6.91, 3.88, 18.0], [-9.33, 2.8, 19.11], [-5.19, 0.05, 19.11], [-8.47, 0.99, 19.91], [-6.02, 3.75, 19.92], [-7.54, 4.97, 20.31], [-6.96, 2.21, 20.3], [-5.29, 4.08, 21.63], [-9.13, 1.37, 21.66], [-6.77, 0.54, 22.93], [-7.46, 3.28, 23.22], [-5.92, 4.43, 23.44], [-8.31, 1.64, 23.37], [-5.29, 2.51, 24.22], [-9.06, 5.2, 23.96], [-5.81, 4.21, 43.75], [-7.93, 2.39, 43.18], [-0.73, 3.89, 43.34], [-3.26, 2.5, 43.31], [-6.16, 2.22, 43.48], [-8.6, 4.06, 43.42], [-1.51, 2.33, 43.72], [-3.86, 4.18, 43.44], [-0.98, 1.33, 42.03], [-3.28, 4.98, 41.9], [-5.63, 1.35, 41.92], [-8.11, 5.04, 41.89], [-1.37, 4.84, 41.9], [-3.7, 1.35, 41.88], [-6.26, 5.12, 42.0], [-8.59, 1.34, 41.83], [-5.78, 4.12, 40.3], [-8.05, 2.21, 40.22], [-0.81, 4.06, 40.26], [-3.28, 2.28, 40.23], [-6.16, 2.1, 40.26], [-8.55, 4.08, 40.26], [-1.42, 2.33, 40.32], [-3.71, 4.12, 40.24], [-0.92, 1.35, 38.62], [-3.2, 4.96, 38.62], [-5.65, 1.3, 38.62], [-8.13, 5.01, 38.62], [-1.3, 4.86, 38.63], [-3.72, 1.31, 38.62], [-6.28, 5.1, 38.62], [-8.53, 1.36, 38.62], [-5.76, 4.11, 36.98], [-8.04, 2.2, 36.98], [-0.81, 4.06, 36.98], [-3.29, 2.26, 36.98], [-6.14, 2.1, 36.98], [-8.56, 4.06, 36.98], [-1.45, 2.34, 36.98], [-3.69, 4.12, 36.98], [-0.92, 1.35, 35.34], [-3.2, 4.96, 35.34], [-5.65, 1.3, 35.34], [-8.13, 5.01, 35.34], [-1.3, 4.86, 35.34], [-3.72, 1.31, 35.34], [-6.28, 5.1, 35.34], [-8.53, 1.36, 35.34], [-5.76, 4.11, 33.69], [-8.04, 2.2, 33.69], [-0.81, 4.06, 33.69], [-3.29, 2.26, 33.69], [-6.14, 2.1, 33.69], [-8.56, 4.06, 33.69], [-1.45, 2.34, 33.69], [-3.69, 4.12, 33.69], [-0.92, 1.35, 32.05], [-3.2, 4.96, 32.05], [-5.65, 1.3, 32.05], [-8.13, 5.01, 32.05], [-1.3, 4.86, 32.05], [-3.72, 1.31, 32.05], [-6.28, 5.1, 32.05], [-8.53, 1.36, 32.05], [-5.77, 4.11, 30.4], [-8.05, 2.21, 30.42], [-0.81, 4.06, 30.41], [-3.28, 2.26, 30.43], [-6.15, 2.1, 30.42], [-8.55, 4.08, 30.41], [-1.43, 2.34, 30.4], [-3.7, 4.11, 30.43], [-0.93, 1.33, 28.75], [-3.22, 4.96, 28.8], [-5.64, 1.31, 28.79], [-8.13, 5.05, 28.78], [-1.33, 4.83, 28.77], [-3.7, 1.32, 28.8], [-6.27, 5.1, 28.74], [-8.55, 1.38, 28.79], [-5.81, 4.11, 27.07], [-8.07, 2.26, 27.16], [-0.82, 4.05, 27.12], [-3.23, 2.28, 27.2], [-6.18, 2.12, 27.19], [-8.57, 4.13, 27.13], [-1.37, 2.31, 27.06], [-3.76, 4.09, 27.19], [-1.0, 1.36, 25.3], [-3.29, 5.0, 25.64], [-5.58, 1.36, 25.61], [-8.18, 5.16, 25.59], [-1.45, 4.79, 25.53], [-3.64, 1.31, 25.68], [-6.33, 5.11, 25.37], [-8.48, 1.46, 25.55]], "relaxed_positions_A": [[-4.7, 5.14, 6.65], [-0.15, 2.39, 6.65], [-3.76, 3.65, 7.45], [-1.08, 0.89, 7.45], [-2.57, 2.12, 7.46], [-2.28, 4.88, 7.46], [-0.5, 0.99, 9.25], [-4.35, 3.74, 9.25], [-2.14, 2.86, 10.59], [-2.7, 0.11, 10.59], [-1.19, 1.34, 10.98], [-3.64, 4.09, 10.98], [-0.35, 5.05, 11.8], [-4.49, 2.29, 11.8], [-2.07, 1.22, 12.9], [-2.77, 3.98, 12.9], [-1.23, 4.94, 13.72], [-3.61, 2.19, 13.72], [-0.27, 3.41, 14.1], [-4.56, 0.66, 14.1], [-2.88, 2.55, 15.45], [-1.96, 5.3, 15.45], [-4.56, 4.44, 16.79], [-0.27, 1.68, 16.79], [-3.61, 2.91, 17.18], [-1.23, 0.15, 17.18], [-2.77, 1.12, 18.0], [-2.07, 3.88, 18.0], [-4.48, 2.8, 19.1], [-0.35, 0.06, 19.1], [-3.65, 1.01, 19.91], [-1.19, 3.76, 19.9], [-2.73, 4.99, 20.28], [-2.13, 2.23, 20.32], [-0.57, 4.23, 21.62], [-4.3, 1.34, 21.69], [-1.94, 0.65, 23.35], [-2.69, 3.2, 23.4], [-1.08, 4.36, 23.47], [-3.64, 1.6, 23.45], [-0.29, 2.65, 23.85], [-4.17, 5.09, 23.97], [-9.54, 5.14, 6.65], [-4.99, 2.39, 6.65], [-8.6, 3.65, 7.45], [-5.92, 0.89, 7.45], [-7.41, 2.12, 7.46], [-7.12, 4.88, 7.46], [-5.33, 0.99, 9.25], [-9.18, 3.74, 9.25], [-6.98, 2.86, 10.59], [-7.54, 0.11, 10.59], [-6.03, 1.34, 10.98], [-8.48, 4.09, 10.98], [-5.19, 5.05, 11.8], [-9.33, 2.29, 11.8], [-6.91, 1.22, 12.9], [-7.6, 3.98, 12.9], [-6.07, 4.94, 13.72], [-8.44, 2.19, 13.72], [-5.11, 3.41, 14.1], [-9.4, 0.66, 14.1], [-7.72, 2.55, 15.45], [-6.8, 5.3, 15.45], [-9.4, 4.44, 16.79], [-5.11, 1.68, 16.79], [-8.44, 2.91, 17.18], [-6.07, 0.15, 17.18], [-7.6, 1.12, 18.0], [-6.91, 3.88, 18.0], [-9.33, 2.81, 19.11], [-5.19, 0.06, 19.11], [-8.48, 1.0, 19.92], [-6.02, 3.77, 19.92], [-7.54, 4.98, 20.31], [-6.97, 2.23, 20.3], [-5.28, 4.07, 21.63], [-9.14, 1.37, 21.66], [-6.77, 0.54, 22.92], [-7.46, 3.27, 23.26], [-5.92, 4.43, 23.43], [-8.31, 1.62, 23.38], [-5.28, 2.52, 24.22], [-9.05, 5.19, 23.95], [-5.81, 4.21, 43.77], [-7.92, 2.39, 43.19], [-0.73, 3.89, 43.35], [-3.25, 2.5, 43.32], [-6.16, 2.22, 43.49], [-8.59, 4.05, 43.43], [-1.51, 2.33, 43.74], [-3.86, 4.17, 43.45], [-0.98, 1.33, 42.05], [-3.27, 4.98, 41.91], [-5.62, 1.35, 41.93], [-8.11, 5.04, 41.9], [-1.37, 4.84, 41.91], [-3.7, 1.35, 41.89], [-6.26, 5.12, 42.02], [-8.58, 1.34, 41.84], [-5.77, 4.12, 40.31], [-8.05, 2.2, 40.23], [-0.81, 4.05, 40.27], [-3.27, 2.27, 40.24], [-6.15, 2.1, 40.27], [-8.54, 4.07, 40.27], [-1.41, 2.32, 40.33], [-3.71, 4.12, 40.25], [-0.91, 1.35, 38.64], [-3.2, 4.95, 38.64], [-5.65, 1.3, 38.64], [-8.13, 5.01, 38.64], [-1.3, 4.85, 38.64], [-3.72, 1.3, 38.64], [-6.28, 5.1, 38.64], [-8.52, 1.36, 38.64], [-5.75, 4.1, 36.99], [-8.03, 2.2, 36.99], [-0.81, 4.05, 36.99], [-3.29, 2.25, 36.99], [-6.14, 2.1, 36.99], [-8.55, 4.06, 36.99], [-1.44, 2.34, 36.99], [-3.69, 4.11, 36.99], [-0.91, 1.35, 35.35], [-3.2, 4.95, 35.35], [-5.65, 1.3, 35.35], [-8.13, 5.01, 35.35], [-1.3, 4.85, 35.35], [-3.72, 1.3, 35.35], [-6.28, 5.1, 35.35], [-8.52, 1.36, 35.35], [-5.75, 4.1, 33.71], [-8.03, 2.2, 33.7], [-0.81, 4.05, 33.71], [-3.29, 2.25, 33.71], [-6.14, 2.1, 33.71], [-8.55, 4.06, 33.7], [-1.44, 2.34, 33.71], [-3.69, 4.11, 33.7], [-0.91, 1.35, 32.06], [-3.2, 4.95, 32.06], [-5.65, 1.3, 32.06], [-8.13, 5.01, 32.06], [-1.3, 4.85, 32.06], [-3.72, 1.3, 32.06], [-6.28, 5.1, 32.06], [-8.52, 1.36, 32.06], [-5.77, 4.1, 30.41], [-8.05, 2.2, 30.43], [-0.8, 4.06, 30.42], [-3.28, 2.26, 30.44], [-6.16, 2.09, 30.43], [-8.54, 4.08, 30.41], [-1.42, 2.34, 30.41], [-3.71, 4.11, 30.44], [-0.93, 1.33, 28.75], [-3.22, 4.95, 28.8], [-5.63, 1.31, 28.8], [-8.12, 5.05, 28.79], [-1.33, 4.83, 28.78], [-3.69, 1.31, 28.81], [-6.26, 5.1, 28.74], [-8.55, 1.38, 28.8], [-5.82, 4.11, 27.06], [-8.08, 2.25, 27.16], [-0.82, 4.05, 27.13], [-3.23, 2.28, 27.2], [-6.18, 2.11, 27.2], [-8.56, 4.12, 27.14], [-1.37, 2.31, 27.07], [-3.76, 4.08, 27.19], [-1.02, 1.39, 25.29], [-3.28, 5.0, 25.63], [-5.57, 1.36, 25.62], [-8.18, 5.16, 25.58], [-1.44, 4.8, 25.54], [-3.64, 1.29, 25.69], [-6.34, 5.13, 25.36], [-8.5, 1.46, 25.56]], "largest_force_eV_per_A": 0.028}, "run_times": ["structure search with the learned potential PET-MAD and D3 (180 atoms): 492 s on 16 vCPUs (AMD EPYC).", "r²SCAN+rVV10 potentials and edges of a bulk crystal in our DFT code, 2 runs (8 to 14 atoms): 4 to 9 s each on 16 vCPUs (AMD EPYC, Intel Xeon).", "HSE06 band edges of a bulk crystal in our DFT code, 2 runs (8 to 14 atoms): 8 to 10 s each on 16 vCPUs (AMD EPYC).", "r²SCAN+rVV10 relaxation of a slab in our DFT code, 3 runs (84 to 180 atoms): 74 to 272 s each on 16 vCPUs (AMD EPYC).", "r²SCAN+rVV10 single point of a slab in our DFT code, 3 runs (84 to 180 atoms): 24 to 134 s each on 16 vCPUs (AMD EPYC)."]}